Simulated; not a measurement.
{"series": "Thermal ALD from Ru(dmpd)2 and H2", "what_changes": "the film or its face", "about": "These values are gathered from the members' own records, and the series may have further members that aren't given here. A pair of members is compared in the methods that have both. The methods disagree on it if two put it in opposite orders, each by more than any stated margin, and it's otherwise too close to tell if one is within that margin. Signs are counted likewise. A percentage is null where the mean size is within the margin. Agreement between methods doesn't show that they're right.", "quantities": [{"quantity": "the lowest temperature at which the film grows, limited or not, in K", "methods_and_checks": ["Our own mean-field simulations of thermal ALD on one face of the film, every 25 °C from 50 to 650 °C, with rate constants from plane-wave DFT: rev-vdW-DF2's structures and vibrations, and each functional's single points. Doses are 10 Pa of the precursor for 2 s and 100 Pa of each co-reactant for 10 s. optB88-vdW is close kin to rev-vdW-DF2, and RPBE has no dispersion, which can give a molecule a false barrier to landing. The model has only the film's own surface and buries free carbon only where a quantity says so, so it can miss the decomposition that ends a real window. It assumes that by-products never return, so that an uphill cycle can run, that a dose of Si or B limits itself, and that just one layer of a compound film can react in a cycle, and mixes freely. It also assumes that H and a co-reactant's own species don't crowd the precursor's, though in DFT's layers they do. Many windows rest on that, so a note gives rev-vdW-DF2's value with shared crowding where it differs. Each cycle has its own list of steps, whose choice can change a carbon-bearing precursor's growth hundreds of times, and decide whether there is any. A full layer can jam, since a step's products need their whole size in it, which can give a false lack of growth. Growth can be very sensitive to those sizes: making one residue 7% smaller cut one cycle's a hundredfold, and giving fragments that differ only in H their own sizes, in place of one, moved some onsets by over 200 K, in several functionals alike. Growth counts as the film's where it's near its composition, the precursor doesn't go on depositing with its residues, and no one foreign solid stays favoured, with over one atom a nm² of its foreign elements on the face, through all the doses (in unlimited growth, the precursor's) of the last cycle, or of most of the last ones where they swing. One usually is after some dose, so a real film may be impure. Growth doesn't count as self-limited where a longer dose of the precursor, or of a co-reactant with Al or Zn, was found to raise the deposit steeply, to several layers. All four functionals put every checked deposition from a halide, a carbonyl or RuO4 too far uphill, by about half of its enthalpy's mean size, so a lack of growth, or etching, may be false even where they agree. This model missed our pass mark against published processes (70% of each outcome right, and temperatures within 50 K, better than guessing their median and 75% in order). So did an earlier version, whose cases guided its changes. It ran at its own doses, on flat faces, and is fitted to no case, but wasn't built blind to any. Growth counted, self-limited or not, at any temperature that the paper tried, unless one foreign solid stayed favoured. The figures are rev-vdW-DF2's. Its new cases are too few for a pass. Of 6 processes that grew the metal, it grew it in 3, but all of those are just old cases with one more dose. In 6 that grew an oxide or a nitride, it grew no metal, but nothing else either. For 7 precursors, its temperatures of decomposition were a mean 219 K from the published ones (42% of the absolute temperature; +162 K with its sign), or 120 K (23%; +40 K) if their carbon can become graphite, against 85 K for guessing their median. Many of the published ones are only upper bounds, and one is disputed. On the old cases, which are no test of the changes, it grew the metal in 19 of the 24 that did (RPBE in 4, and rev-vdW-DF2 in 2 if every adsorbate crowds every other), and wrongly in 3 of the 11 that didn't. It was off by 78 K (16%; +58 K) in 18 lowest reported temperatures of growth, against 47 K for guessing, and by 267 K (50%; +255 K) in 8 of decomposition, or 126 K (24%; +37 K) with graphite, against 86 K. Temperatures outside 50 to 650 °C count as those ends, and without graphite 9 of the 15 precursors didn't decompose below 650 °C. Most of the processes that grew the metal burn the ligands of Ru, Rh or Ir, and none confirms the model's growth from a chloride, or of a silicide or an aluminide. The model also missed our pass mark on published processes for Co, Cu, Ni, Pt, W and four nitrides, with no silicide or aluminide among them. They were listed beforehand, but the model was then changed after runs on closely related cycles, and a few weren't calculated. In rev-vdW-DF2 it grew the metal in 13 of 15 that did (7 if every adsorbate crowds every other, and 4 in RPBE), though two of those were only a Cu precursor's own decomposition. The count stayed at 13 until more of nitrogen's steps were added, which made it 14, but that came after these results had been seen, so the gain is no test. It grew the metal in just 2 of 12 more that had been set aside as poorer tests. It grew a conducting nitride in 2 of 10 that did, and only from 450 °C. Of 28 that gave an oxide, another nitride or nothing, it wrongly grew the conductor in 11 (4 with that crowding), and nothing in 14. With O₂ or O₃ as the only co-reactant, all 12 processes of Co, Cu, Ni and W really gave oxides, but it gave the metal in 7. It was off by a mean 122 K (23% of the absolute temperature; +89 K with its sign) in 11 lowest reported temperatures of growth, most of all on the nitrides, against 79 K for guessing their median. In 11 temperatures of decomposition, many only bounds and none on Cu or Ni, it was off by 264 K (51%; +264 K), or 135 K (26%; +84 K) with graphite, against 66 K. Those figures count as 650 °C the 2 that didn't grow below that, and the 7 that didn't decompose (1 with graphite)."], "members": [{"member": "Ru(0001)", "note": "None up to 923 K in rev-vdW-DF2, optB88-vdW and RPBE. The cycles already deposit from 473 K in rev-vdW-DF2 (solid C), 498 K in r²SCAN+rVV10 (solid C) and 448 K in optB88-vdW (solid C), and only the favouring of that solid keeps this from counting. How much of it would form wasn't calculated. The precursor's carbon has no sink in the model's main runs, so any that stays shuts the face, and limits the growth by assumption. A lack of deposition by the precursor alone, or a window's upper end, is therefore no sign that it's stable. In the other limit, if its carbon can also become graphite with no barrier, which may be too easy, the precursor alone first goes on depositing at 200 °C in rev-vdW-DF2. Only bare C atoms and chains become graphite, so any other fragments can jam the face, and delay that by over 100 K.", "r²SCAN+rVV10": 573.0}, {"member": "Ru(10-11)", "note": "None up to 923 K in rev-vdW-DF2, r²SCAN+rVV10, optB88-vdW and RPBE. The cycles already deposit from 573 K in rev-vdW-DF2 (solid C), 573 K in r²SCAN+rVV10 (solid C) and 623 K in optB88-vdW (solid C), and only the favouring of that solid keeps this from counting. How much of it would form wasn't calculated. The precursor's carbon has no sink in the model's main runs, so any that stays shuts the face, and limits the growth by assumption. A lack of deposition by the precursor alone, or a window's upper end, is therefore no sign that it's stable. In the other limit, if its carbon can also become graphite with no barrier, which may be too easy, the precursor alone first goes on depositing at 125 °C in rev-vdW-DF2. Only bare C atoms and chains become graphite, so any other fragments can jam the face, and delay that by over 100 K."}, {"member": "Ru(10-15)", "note": "None up to 923 K in rev-vdW-DF2, r²SCAN+rVV10 and RPBE. Perhaps lower in optB88-vdW. The cycles already deposit from 498 K in rev-vdW-DF2 (solid C) and 523 K in r²SCAN+rVV10 (solid C), and only the favouring of that solid keeps this from counting. How much of it would form wasn't calculated. In the model all sites are alike, and each fragment and top has the best place that was found, so on this face every site can act as the step's edge, and the terraces have no paths of their own. As the precursor lands, a ligand already lets go of much of its hold on the metal, so its binding includes that, and its first barriers aren't those of the whole molecule. Whether a search finds such a form is partly chance, and can make similar precursors' binding differ by over 2 eV. The precursor's carbon has no sink in the model's main runs, so any that stays shuts the face, and limits the growth by assumption. A lack of deposition by the precursor alone, or a window's upper end, is therefore no sign that it's stable. In the other limit, if its carbon can also become graphite with no barrier, which may be too easy, the precursor alone first goes on depositing at 175 °C in rev-vdW-DF2. Only bare C atoms and chains become graphite, so any other fragments can jam the face, and delay that by over 100 K. ", "optB88-vdW": 323.0}]}, {"quantity": "the lowest temperature at which one dose of the precursor by itself leaves a C atom a nm² in broken ligands, in K", "methods_and_checks": ["Our own mean-field simulations of thermal ALD on one face of the film, every 25 °C from 50 to 650 °C, with rate constants from plane-wave DFT: rev-vdW-DF2's structures and vibrations, and each functional's single points. Doses are 10 Pa of the precursor for 2 s and 100 Pa of each co-reactant for 10 s. optB88-vdW is close kin to rev-vdW-DF2, and RPBE has no dispersion, which can give a molecule a false barrier to landing. The model has only the film's own surface and buries free carbon only where a quantity says so, so it can miss the decomposition that ends a real window. It assumes that by-products never return, so that an uphill cycle can run, that a dose of Si or B limits itself, and that just one layer of a compound film can react in a cycle, and mixes freely. It also assumes that H and a co-reactant's own species don't crowd the precursor's, though in DFT's layers they do. Many windows rest on that, so a note gives rev-vdW-DF2's value with shared crowding where it differs. Each cycle has its own list of steps, whose choice can change a carbon-bearing precursor's growth hundreds of times, and decide whether there is any. A full layer can jam, since a step's products need their whole size in it, which can give a false lack of growth. Growth can be very sensitive to those sizes: making one residue 7% smaller cut one cycle's a hundredfold, and giving fragments that differ only in H their own sizes, in place of one, moved some onsets by over 200 K, in several functionals alike. Growth counts as the film's where it's near its composition, the precursor doesn't go on depositing with its residues, and no one foreign solid stays favoured, with over one atom a nm² of its foreign elements on the face, through all the doses (in unlimited growth, the precursor's) of the last cycle, or of most of the last ones where they swing. One usually is after some dose, so a real film may be impure. Growth doesn't count as self-limited where a longer dose of the precursor, or of a co-reactant with Al or Zn, was found to raise the deposit steeply, to several layers. All four functionals put every checked deposition from a halide, a carbonyl or RuO4 too far uphill, by about half of its enthalpy's mean size, so a lack of growth, or etching, may be false even where they agree. This model missed our pass mark against published processes (70% of each outcome right, and temperatures within 50 K, better than guessing their median and 75% in order). So did an earlier version, whose cases guided its changes. It ran at its own doses, on flat faces, and is fitted to no case, but wasn't built blind to any. Growth counted, self-limited or not, at any temperature that the paper tried, unless one foreign solid stayed favoured. The figures are rev-vdW-DF2's. Its new cases are too few for a pass. Of 6 processes that grew the metal, it grew it in 3, but all of those are just old cases with one more dose. In 6 that grew an oxide or a nitride, it grew no metal, but nothing else either. For 7 precursors, its temperatures of decomposition were a mean 219 K from the published ones (42% of the absolute temperature; +162 K with its sign), or 120 K (23%; +40 K) if their carbon can become graphite, against 85 K for guessing their median. Many of the published ones are only upper bounds, and one is disputed. On the old cases, which are no test of the changes, it grew the metal in 19 of the 24 that did (RPBE in 4, and rev-vdW-DF2 in 2 if every adsorbate crowds every other), and wrongly in 3 of the 11 that didn't. It was off by 78 K (16%; +58 K) in 18 lowest reported temperatures of growth, against 47 K for guessing, and by 267 K (50%; +255 K) in 8 of decomposition, or 126 K (24%; +37 K) with graphite, against 86 K. Temperatures outside 50 to 650 °C count as those ends, and without graphite 9 of the 15 precursors didn't decompose below 650 °C. Most of the processes that grew the metal burn the ligands of Ru, Rh or Ir, and none confirms the model's growth from a chloride, or of a silicide or an aluminide. The model also missed our pass mark on published processes for Co, Cu, Ni, Pt, W and four nitrides, with no silicide or aluminide among them. They were listed beforehand, but the model was then changed after runs on closely related cycles, and a few weren't calculated. In rev-vdW-DF2 it grew the metal in 13 of 15 that did (7 if every adsorbate crowds every other, and 4 in RPBE), though two of those were only a Cu precursor's own decomposition. The count stayed at 13 until more of nitrogen's steps were added, which made it 14, but that came after these results had been seen, so the gain is no test. It grew the metal in just 2 of 12 more that had been set aside as poorer tests. It grew a conducting nitride in 2 of 10 that did, and only from 450 °C. Of 28 that gave an oxide, another nitride or nothing, it wrongly grew the conductor in 11 (4 with that crowding), and nothing in 14. With O₂ or O₃ as the only co-reactant, all 12 processes of Co, Cu, Ni and W really gave oxides, but it gave the metal in 7. It was off by a mean 122 K (23% of the absolute temperature; +89 K with its sign) in 11 lowest reported temperatures of growth, most of all on the nitrides, against 79 K for guessing their median. In 11 temperatures of decomposition, many only bounds and none on Cu or Ni, it was off by 264 K (51%; +264 K), or 135 K (26%; +84 K) with graphite, against 66 K. Those figures count as 650 °C the 2 that didn't grow below that, and the 7 that didn't decompose (1 with graphite)."], "members": [{"member": "Ru(0001)", "note": "None up to 923 K in RPBE. Perhaps lower in rev-vdW-DF2, r²SCAN+rVV10 and optB88-vdW. The precursor's carbon has no sink in the model's main runs, so any that stays shuts the face, and limits the growth by assumption. A lack of deposition by the precursor alone, or a window's upper end, is therefore no sign that it's stable. In the other limit, if its carbon can also become graphite with no barrier, which may be too easy, the precursor alone first goes on depositing at 200 °C in rev-vdW-DF2. Only bare C atoms and chains become graphite, so any other fragments can jam the face, and delay that by over 100 K.", "rev-vdW-DF2": 323.0, "r²SCAN+rVV10": 323.0, "optB88-vdW": 323.0}, {"member": "Ru(10-11)", "note": "None up to 923 K in RPBE. Perhaps lower in rev-vdW-DF2, r²SCAN+rVV10 and optB88-vdW. The precursor's carbon has no sink in the model's main runs, so any that stays shuts the face, and limits the growth by assumption. A lack of deposition by the precursor alone, or a window's upper end, is therefore no sign that it's stable. In the other limit, if its carbon can also become graphite with no barrier, which may be too easy, the precursor alone first goes on depositing at 125 °C in rev-vdW-DF2. Only bare C atoms and chains become graphite, so any other fragments can jam the face, and delay that by over 100 K.", "rev-vdW-DF2": 323.0, "r²SCAN+rVV10": 323.0, "optB88-vdW": 323.0}, {"member": "Ru(10-15)", "note": "Perhaps lower in rev-vdW-DF2, r²SCAN+rVV10, optB88-vdW and RPBE. In the model all sites are alike, and each fragment and top has the best place that was found, so on this face every site can act as the step's edge, and the terraces have no paths of their own. As the precursor lands, a ligand already lets go of much of its hold on the metal, so its binding includes that, and its first barriers aren't those of the whole molecule. Whether a search finds such a form is partly chance, and can make similar precursors' binding differ by over 2 eV. The precursor's carbon has no sink in the model's main runs, so any that stays shuts the face, and limits the growth by assumption. A lack of deposition by the precursor alone, or a window's upper end, is therefore no sign that it's stable. In the other limit, if its carbon can also become graphite with no barrier, which may be too easy, the precursor alone first goes on depositing at 175 °C in rev-vdW-DF2. Only bare C atoms and chains become graphite, so any other fragments can jam the face, and delay that by over 100 K.", "rev-vdW-DF2": 323.0, "r²SCAN+rVV10": 323.0, "optB88-vdW": 323.0, "RPBE": 323.0}], "agreement": {"margin": 25.0, "all methods but RPBE": {"on_each_member's_sign": {"agree": 3, "disagree": 0}, "on_each_pair's_order": {"agree": 0, "disagree": 0, "too_close_to_tell": 3}}, "all methods": {"on_each_member's_sign": {"agree": 3, "disagree": 0}, "on_each_pair's_order": {"agree": 0, "disagree": 0, "too_close_to_tell": 3}}, "r²SCAN+rVV10 against rev-vdW-DF2": {"on_each_member's_sign": {"agree": 3, "disagree": 0}, "on_each_pair's_order": {"agree": 0, "disagree": 0, "too_close_to_tell": 3}, "mean_difference": 0.0, "mean_absolute_difference_as_percent_of_the_mean_size": 0.0, "mean_absolute_difference_in_changes_between_members_as_percent_of_their_mean_size": null}, "optB88-vdW against rev-vdW-DF2": {"on_each_member's_sign": {"agree": 3, "disagree": 0}, "on_each_pair's_order": {"agree": 0, "disagree": 0, "too_close_to_tell": 3}, "mean_difference": 0.0, "mean_absolute_difference_as_percent_of_the_mean_size": 0.0, "mean_absolute_difference_in_changes_between_members_as_percent_of_their_mean_size": null}}}, {"quantity": "the lowest temperature at which the precursor by itself goes on depositing if its carbon can also become graphite with no barrier, in K", "methods_and_checks": ["Our own mean-field simulations of thermal ALD on one face of the film, every 25 °C from 50 to 650 °C, with rate constants from plane-wave DFT: rev-vdW-DF2's structures and vibrations, and each functional's single points. Doses are 10 Pa of the precursor for 2 s and 100 Pa of each co-reactant for 10 s. optB88-vdW is close kin to rev-vdW-DF2, and RPBE has no dispersion, which can give a molecule a false barrier to landing. The model has only the film's own surface and buries free carbon only where a quantity says so, so it can miss the decomposition that ends a real window. It assumes that by-products never return, so that an uphill cycle can run, that a dose of Si or B limits itself, and that just one layer of a compound film can react in a cycle, and mixes freely. It also assumes that H and a co-reactant's own species don't crowd the precursor's, though in DFT's layers they do. Many windows rest on that, so a note gives rev-vdW-DF2's value with shared crowding where it differs. Each cycle has its own list of steps, whose choice can change a carbon-bearing precursor's growth hundreds of times, and decide whether there is any. A full layer can jam, since a step's products need their whole size in it, which can give a false lack of growth. Growth can be very sensitive to those sizes: making one residue 7% smaller cut one cycle's a hundredfold, and giving fragments that differ only in H their own sizes, in place of one, moved some onsets by over 200 K, in several functionals alike. Growth counts as the film's where it's near its composition, the precursor doesn't go on depositing with its residues, and no one foreign solid stays favoured, with over one atom a nm² of its foreign elements on the face, through all the doses (in unlimited growth, the precursor's) of the last cycle, or of most of the last ones where they swing. One usually is after some dose, so a real film may be impure. Growth doesn't count as self-limited where a longer dose of the precursor, or of a co-reactant with Al or Zn, was found to raise the deposit steeply, to several layers. All four functionals put every checked deposition from a halide, a carbonyl or RuO4 too far uphill, by about half of its enthalpy's mean size, so a lack of growth, or etching, may be false even where they agree. This model missed our pass mark against published processes (70% of each outcome right, and temperatures within 50 K, better than guessing their median and 75% in order). So did an earlier version, whose cases guided its changes. It ran at its own doses, on flat faces, and is fitted to no case, but wasn't built blind to any. Growth counted, self-limited or not, at any temperature that the paper tried, unless one foreign solid stayed favoured. The figures are rev-vdW-DF2's. Its new cases are too few for a pass. Of 6 processes that grew the metal, it grew it in 3, but all of those are just old cases with one more dose. In 6 that grew an oxide or a nitride, it grew no metal, but nothing else either. For 7 precursors, its temperatures of decomposition were a mean 219 K from the published ones (42% of the absolute temperature; +162 K with its sign), or 120 K (23%; +40 K) if their carbon can become graphite, against 85 K for guessing their median. Many of the published ones are only upper bounds, and one is disputed. On the old cases, which are no test of the changes, it grew the metal in 19 of the 24 that did (RPBE in 4, and rev-vdW-DF2 in 2 if every adsorbate crowds every other), and wrongly in 3 of the 11 that didn't. It was off by 78 K (16%; +58 K) in 18 lowest reported temperatures of growth, against 47 K for guessing, and by 267 K (50%; +255 K) in 8 of decomposition, or 126 K (24%; +37 K) with graphite, against 86 K. Temperatures outside 50 to 650 °C count as those ends, and without graphite 9 of the 15 precursors didn't decompose below 650 °C. Most of the processes that grew the metal burn the ligands of Ru, Rh or Ir, and none confirms the model's growth from a chloride, or of a silicide or an aluminide. The model also missed our pass mark on published processes for Co, Cu, Ni, Pt, W and four nitrides, with no silicide or aluminide among them. They were listed beforehand, but the model was then changed after runs on closely related cycles, and a few weren't calculated. In rev-vdW-DF2 it grew the metal in 13 of 15 that did (7 if every adsorbate crowds every other, and 4 in RPBE), though two of those were only a Cu precursor's own decomposition. The count stayed at 13 until more of nitrogen's steps were added, which made it 14, but that came after these results had been seen, so the gain is no test. It grew the metal in just 2 of 12 more that had been set aside as poorer tests. It grew a conducting nitride in 2 of 10 that did, and only from 450 °C. Of 28 that gave an oxide, another nitride or nothing, it wrongly grew the conductor in 11 (4 with that crowding), and nothing in 14. With O₂ or O₃ as the only co-reactant, all 12 processes of Co, Cu, Ni and W really gave oxides, but it gave the metal in 7. It was off by a mean 122 K (23% of the absolute temperature; +89 K with its sign) in 11 lowest reported temperatures of growth, most of all on the nitrides, against 79 K for guessing their median. In 11 temperatures of decomposition, many only bounds and none on Cu or Ni, it was off by 264 K (51%; +264 K), or 135 K (26%; +84 K) with graphite, against 66 K. Those figures count as 650 °C the 2 that didn't grow below that, and the 7 that didn't decompose (1 with graphite)."], "members": [{"member": "Ru(0001)", "note": "No temperature can be given in RPBE. The precursor's carbon has no sink in the model's main runs, so any that stays shuts the face, and limits the growth by assumption. A lack of deposition by the precursor alone, or a window's upper end, is therefore no sign that it's stable. In the other limit, if its carbon can also become graphite with no barrier, which may be too easy, the precursor alone first goes on depositing at 200 °C in rev-vdW-DF2. Only bare C atoms and chains become graphite, so any other fragments can jam the face, and delay that by over 100 K.", "rev-vdW-DF2": 473.0, "r²SCAN+rVV10": 498.0, "optB88-vdW": 473.0}, {"member": "Ru(10-11)", "note": "No temperature can be given in RPBE. With shared crowding, 448 K. The precursor's carbon has no sink in the model's main runs, so any that stays shuts the face, and limits the growth by assumption. A lack of deposition by the precursor alone, or a window's upper end, is therefore no sign that it's stable. In the other limit, if its carbon can also become graphite with no barrier, which may be too easy, the precursor alone first goes on depositing at 125 °C in rev-vdW-DF2. Only bare C atoms and chains become graphite, so any other fragments can jam the face, and delay that by over 100 K.", "rev-vdW-DF2": 398.0, "r²SCAN+rVV10": 423.0, "optB88-vdW": 423.0}, {"member": "Ru(10-15)", "note": "In the model all sites are alike, and each fragment and top has the best place that was found, so on this face every site can act as the step's edge, and the terraces have no paths of their own. As the precursor lands, a ligand already lets go of much of its hold on the metal, so its binding includes that, and its first barriers aren't those of the whole molecule. Whether a search finds such a form is partly chance, and can make similar precursors' binding differ by over 2 eV. The precursor's carbon has no sink in the model's main runs, so any that stays shuts the face, and limits the growth by assumption. A lack of deposition by the precursor alone, or a window's upper end, is therefore no sign that it's stable. In the other limit, if its carbon can also become graphite with no barrier, which may be too easy, the precursor alone first goes on depositing at 175 °C in rev-vdW-DF2. Only bare C atoms and chains become graphite, so any other fragments can jam the face, and delay that by over 100 K.", "rev-vdW-DF2": 448.0, "r²SCAN+rVV10": 498.0, "optB88-vdW": 473.0, "RPBE": 473.0}], "agreement": {"margin": 25.0, "all methods but RPBE": {"on_each_member's_sign": {"agree": 3, "disagree": 0}, "on_each_pair's_order": {"agree": 2, "disagree": 0, "too_close_to_tell": 1}}, "all methods": {"on_each_member's_sign": {"agree": 3, "disagree": 0}, "on_each_pair's_order": {"agree": 2, "disagree": 0, "too_close_to_tell": 1}}, "r²SCAN+rVV10 against rev-vdW-DF2": {"on_each_member's_sign": {"agree": 3, "disagree": 0}, "on_each_pair's_order": {"agree": 2, "disagree": 0, "too_close_to_tell": 1}, "mean_difference": 33.3, "mean_absolute_difference_as_percent_of_the_mean_size": 7.6, "mean_absolute_difference_in_changes_between_members_as_percent_of_their_mean_size": 33.3}, "optB88-vdW against rev-vdW-DF2": {"on_each_member's_sign": {"agree": 3, "disagree": 0}, "on_each_pair's_order": {"agree": 2, "disagree": 0, "too_close_to_tell": 1}, "mean_difference": 16.7, "mean_absolute_difference_as_percent_of_the_mean_size": 3.8, "mean_absolute_difference_in_changes_between_members_as_percent_of_their_mean_size": 33.3}}}, {"quantity": "the width of the film's window of self-limited growth up to 400 °C, in K (25 for each temperature in it)", "methods_and_checks": ["Our own mean-field simulations of thermal ALD on one face of the film, every 25 °C from 50 to 650 °C, with rate constants from plane-wave DFT: rev-vdW-DF2's structures and vibrations, and each functional's single points. Doses are 10 Pa of the precursor for 2 s and 100 Pa of each co-reactant for 10 s. optB88-vdW is close kin to rev-vdW-DF2, and RPBE has no dispersion, which can give a molecule a false barrier to landing. The model has only the film's own surface and buries free carbon only where a quantity says so, so it can miss the decomposition that ends a real window. It assumes that by-products never return, so that an uphill cycle can run, that a dose of Si or B limits itself, and that just one layer of a compound film can react in a cycle, and mixes freely. It also assumes that H and a co-reactant's own species don't crowd the precursor's, though in DFT's layers they do. Many windows rest on that, so a note gives rev-vdW-DF2's value with shared crowding where it differs. Each cycle has its own list of steps, whose choice can change a carbon-bearing precursor's growth hundreds of times, and decide whether there is any. A full layer can jam, since a step's products need their whole size in it, which can give a false lack of growth. Growth can be very sensitive to those sizes: making one residue 7% smaller cut one cycle's a hundredfold, and giving fragments that differ only in H their own sizes, in place of one, moved some onsets by over 200 K, in several functionals alike. Growth counts as the film's where it's near its composition, the precursor doesn't go on depositing with its residues, and no one foreign solid stays favoured, with over one atom a nm² of its foreign elements on the face, through all the doses (in unlimited growth, the precursor's) of the last cycle, or of most of the last ones where they swing. One usually is after some dose, so a real film may be impure. Growth doesn't count as self-limited where a longer dose of the precursor, or of a co-reactant with Al or Zn, was found to raise the deposit steeply, to several layers. All four functionals put every checked deposition from a halide, a carbonyl or RuO4 too far uphill, by about half of its enthalpy's mean size, so a lack of growth, or etching, may be false even where they agree. This model missed our pass mark against published processes (70% of each outcome right, and temperatures within 50 K, better than guessing their median and 75% in order). So did an earlier version, whose cases guided its changes. It ran at its own doses, on flat faces, and is fitted to no case, but wasn't built blind to any. Growth counted, self-limited or not, at any temperature that the paper tried, unless one foreign solid stayed favoured. The figures are rev-vdW-DF2's. Its new cases are too few for a pass. Of 6 processes that grew the metal, it grew it in 3, but all of those are just old cases with one more dose. In 6 that grew an oxide or a nitride, it grew no metal, but nothing else either. For 7 precursors, its temperatures of decomposition were a mean 219 K from the published ones (42% of the absolute temperature; +162 K with its sign), or 120 K (23%; +40 K) if their carbon can become graphite, against 85 K for guessing their median. Many of the published ones are only upper bounds, and one is disputed. On the old cases, which are no test of the changes, it grew the metal in 19 of the 24 that did (RPBE in 4, and rev-vdW-DF2 in 2 if every adsorbate crowds every other), and wrongly in 3 of the 11 that didn't. It was off by 78 K (16%; +58 K) in 18 lowest reported temperatures of growth, against 47 K for guessing, and by 267 K (50%; +255 K) in 8 of decomposition, or 126 K (24%; +37 K) with graphite, against 86 K. Temperatures outside 50 to 650 °C count as those ends, and without graphite 9 of the 15 precursors didn't decompose below 650 °C. Most of the processes that grew the metal burn the ligands of Ru, Rh or Ir, and none confirms the model's growth from a chloride, or of a silicide or an aluminide. The model also missed our pass mark on published processes for Co, Cu, Ni, Pt, W and four nitrides, with no silicide or aluminide among them. They were listed beforehand, but the model was then changed after runs on closely related cycles, and a few weren't calculated. In rev-vdW-DF2 it grew the metal in 13 of 15 that did (7 if every adsorbate crowds every other, and 4 in RPBE), though two of those were only a Cu precursor's own decomposition. The count stayed at 13 until more of nitrogen's steps were added, which made it 14, but that came after these results had been seen, so the gain is no test. It grew the metal in just 2 of 12 more that had been set aside as poorer tests. It grew a conducting nitride in 2 of 10 that did, and only from 450 °C. Of 28 that gave an oxide, another nitride or nothing, it wrongly grew the conductor in 11 (4 with that crowding), and nothing in 14. With O₂ or O₃ as the only co-reactant, all 12 processes of Co, Cu, Ni and W really gave oxides, but it gave the metal in 7. It was off by a mean 122 K (23% of the absolute temperature; +89 K with its sign) in 11 lowest reported temperatures of growth, most of all on the nitrides, against 79 K for guessing their median. In 11 temperatures of decomposition, many only bounds and none on Cu or Ni, it was off by 264 K (51%; +264 K), or 135 K (26%; +84 K) with graphite, against 66 K. Those figures count as 650 °C the 2 that didn't grow below that, and the 7 that didn't decompose (1 with graphite)."], "members": [{"member": "Ru(0001)", "note": "The precursor's carbon has no sink in the model's main runs, so any that stays shuts the face, and limits the growth by assumption. A lack of deposition by the precursor alone, or a window's upper end, is therefore no sign that it's stable. In the other limit, if its carbon can also become graphite with no barrier, which may be too easy, the precursor alone first goes on depositing at 200 °C in rev-vdW-DF2. Only bare C atoms and chains become graphite, so any other fragments can jam the face, and delay that by over 100 K.", "rev-vdW-DF2": 0.0, "r²SCAN+rVV10": 125.0, "optB88-vdW": 0.0, "RPBE": 0.0}, {"member": "Ru(10-11)", "note": "The precursor's carbon has no sink in the model's main runs, so any that stays shuts the face, and limits the growth by assumption. A lack of deposition by the precursor alone, or a window's upper end, is therefore no sign that it's stable. In the other limit, if its carbon can also become graphite with no barrier, which may be too easy, the precursor alone first goes on depositing at 125 °C in rev-vdW-DF2. Only bare C atoms and chains become graphite, so any other fragments can jam the face, and delay that by over 100 K.", "rev-vdW-DF2": 0.0, "r²SCAN+rVV10": 0.0, "optB88-vdW": 0.0, "RPBE": 0.0}, {"member": "Ru(10-15)", "note": "In the model all sites are alike, and each fragment and top has the best place that was found, so on this face every site can act as the step's edge, and the terraces have no paths of their own. As the precursor lands, a ligand already lets go of much of its hold on the metal, so its binding includes that, and its first barriers aren't those of the whole molecule. Whether a search finds such a form is partly chance, and can make similar precursors' binding differ by over 2 eV. The precursor's carbon has no sink in the model's main runs, so any that stays shuts the face, and limits the growth by assumption. A lack of deposition by the precursor alone, or a window's upper end, is therefore no sign that it's stable. In the other limit, if its carbon can also become graphite with no barrier, which may be too easy, the precursor alone first goes on depositing at 175 °C in rev-vdW-DF2. Only bare C atoms and chains become graphite, so any other fragments can jam the face, and delay that by over 100 K. ", "rev-vdW-DF2": 0.0, "r²SCAN+rVV10": 0.0, "optB88-vdW": 25.0, "RPBE": 0.0}], "agreement": {"margin": 25.0, "all methods but RPBE": {"on_each_member's_sign": {"agree": 0, "disagree": 0, "too_close_to_tell": 3}, "on_each_pair's_order": {"agree": 0, "disagree": 0, "too_close_to_tell": 3}}, "all methods": {"on_each_member's_sign": {"agree": 0, "disagree": 0, "too_close_to_tell": 3}, "on_each_pair's_order": {"agree": 0, "disagree": 0, "too_close_to_tell": 3}}, "r²SCAN+rVV10 against rev-vdW-DF2": {"on_each_member's_sign": {"agree": 0, "disagree": 0, "too_close_to_tell": 3}, "on_each_pair's_order": {"agree": 0, "disagree": 0, "too_close_to_tell": 3}, "mean_difference": 41.7, "mean_absolute_difference_as_percent_of_the_mean_size": null, "mean_absolute_difference_in_changes_between_members_as_percent_of_their_mean_size": null}, "optB88-vdW against rev-vdW-DF2": {"on_each_member's_sign": {"agree": 0, "disagree": 0, "too_close_to_tell": 3}, "on_each_pair's_order": {"agree": 0, "disagree": 0, "too_close_to_tell": 3}, "mean_difference": 8.33, "mean_absolute_difference_as_percent_of_the_mean_size": null, "mean_absolute_difference_in_changes_between_members_as_percent_of_their_mean_size": null}, "RPBE against rev-vdW-DF2": {"on_each_member's_sign": {"agree": 0, "disagree": 0, "too_close_to_tell": 3}, "on_each_pair's_order": {"agree": 0, "disagree": 0, "too_close_to_tell": 3}, "mean_difference": 0.0, "mean_absolute_difference_as_percent_of_the_mean_size": null, "mean_absolute_difference_in_changes_between_members_as_percent_of_their_mean_size": null}}}]}